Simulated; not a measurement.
{"formula": "CmP5", "space_group": "P2_1/m", "property": "magnetic ordering temperature, exchange couplings and magnons", "method": {"name": "r²SCAN fit to collinear orders' energies, with a classical Monte Carlo", "program": "The DFT code and UppASD 6.0.2", "known_error": "Our tests had too few crystals with such spins to give its error."}, "notes": ["The couplings are from the energies of collinear orders, with the relaxed crystal held. 17 runs were made, in cells of up to 24 atoms. The k-meshes have 45 to 90 points.", "The Curie–Weiss temperature is much rougher than an ordering temperature, and can have the wrong sign where couplings compete.", "With the same couplings, quantum spins S would have mean-field and Curie–Weiss temperatures (S + 1)/S times as large as these classical ones.", "The remaining notes are on the crystal's structure and ground state.", "Nearly all the compounds of Cm from which the hull is built are copies of like elements' compounds, so a missing competing phase is likelier than usual.", "r²SCAN can choose the wrong magnetic order, or give one to a crystal that really has none."], "caution": "The crystal's structure or ground state is in some doubt; see the notes after the results.", "values": {"neel_temperature_K": null}, "structure": {"cell": {"a": 5.006, "b": 9.5, "c": 5.415, "beta": 102.45}, "sites": [["Cm", "2e", 0.0088, 0.25, 0.3508], ["P", "2e", 0.287, 0.25, 0.901], ["P", "4f", 0.2913, 0.5307, 0.402], ["P", "4f", 0.3843, 0.591, 0.0452]], "relaxed_in": "r²SCAN", "starting_structure": "a guess, made by putting other elements into another crystal's structure, with its cell estimated from like compounds, by learned potentials and a fit to DFT's volumes"}, "ground_state": {"method": "r²SCAN", "program": "dft", "energy_above_hull_meV_per_atom": 0, "magnetic_order": "antiferromagnetic"}, "notes_on_the_results": {"notes": ["Because of the f moments of Cm, none of the figures below is given as a value.", "They are fitted to E = −Σ J e·e over pairs of unit vectors, so a positive J favours parallel spins. There are 7 couplings, out to 7.4 Å, which take in those of longer bonds. The fit has no separate term for one bond within that reach, at 7.39 Å, so its coupling is either missing or taken in by others. The fit misses the energies by 0.07 meV per spin, where those energies span 5.0 meV per spin. So large a misfit could hide weak couplings that matter, so the results are rough. The spins are Cm 7.0 μB, by the orders' net moments. Spin–orbit coupling is left out, and the functional describes the f moments of Cm badly, so what follows may be far from the truth.", "The chief couplings in meV, each with the first atom's number of such neighbours and how their spins lie: Cm–Cm −0.81 (2 at 5.01 Å, opposed), +0.71 (2 at 5.02 Å, parallel), +0.27 (2 at 5.42 Å, opposed), −0.15 (2 at 6.07 Å, opposed), +0.81 (2 at 6.53 Å, parallel), −0.42 (2 at 6.78 Å, opposed), −0.40 (2 at 7.39 Å, parallel).", "All of one atom's couplings add up to: Cm +4.47 meV. In such a sum each counts as positive where it favours this order. In the model, parallel spins lie 2.2 meV per spin above this order, with the structure held.", "In the model this order is stable against every small turn, so no spiral, canting or other order lies lower.", "In a classical Monte Carlo (UppASD) it orders at 11 K, against 17 K in mean field. The Curie–Weiss temperature is +0.03 K for these classical spins.", "Magnons, by UppASD's linear spin-wave theory without anisotropy: their band is 2.4 meV wide, and long waves travel at 0.42 km/s in the fastest direction and 0.22 in the slowest.", "The remaining notes are on the crystal's structure and ground state.", "In r²SCAN, a gap as narrow as this crystal's is often half the real one, or less."]}, "run_times": {"this_property": ["r²SCAN single point, 15 runs (24 atoms, 45 k-points, spin-polarised): 18 to 54 s each on 16 vCPUs, summing to 7.5 min.", "r²SCAN single point, 2 runs (12 atoms, 90 k-points, spin-polarised): 53 to 86 s each on 4 vCPUs (Intel Xeon).", "UppASD, classical Heisenberg Monte Carlo temperature scan with the model's ground state and spin waves (4 spins and 28 couplings per cell, supercells of some thousands of spins): 16 s on 16 vCPUs (Intel Xeon).", "Together these used 2.2 vCPU-hours."]}}